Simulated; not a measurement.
{"series": "Diffusion of Ni in place of Cu, with one Cu vacancy, along grain boundaries of CuAl2 (θ phase)", "what_changes": "the boundary", "about": "These values are gathered from the members' own records, and the series may have further members that aren't given here. A pair of members is compared in the methods that have both. The methods disagree on it if two put it in opposite orders, each by more than any stated margin, and it's otherwise too close to tell if one is within that margin. Signs are counted likewise. A percentage is null where the mean size is within the margin. Agreement between methods doesn't show that they're right.", "quantities": [{"quantity": "migration barrier in the easiest direction, in eV", "methods_and_checks": ["r²SCAN forms and saddles in the DFT code, from a learned potential's search, with the other methods as single points on those structures, scaled to their own lattices. They're at 0 K, with one defect in a small periodic cell. Each migration barrier counts from the lowest state in its own cell, so a boundary that binds the mover can have a higher one than the crystal and still carry more. A migration barrier leaves out the cost of forming the defect. Antisites weren't sought beside a guest, while one of the host's own defects stands for any small group that was found with that atom less or more. Too few measurements could be compared to pass or fail our migration barriers in conducting compounds. The mean error of r²SCAN was 1.56 eV for 3 loosely measured activation energies of guests in films of TiN (205% of their size, with all of ours too high). Such measurements disagree widely, and a film may have open gaps between its grains."], "members": [{"member": "(112)[1-10] symmetric tilt boundary", "note": "For Ni in place of Cu, with one Cu vacancy, at the boundary: its route along [1-10] passes a form with an atom on another element's site, and such routes weren't sought systematically. At the boundary a lone Cu vacancy's lowest route passes through antisites in r²SCAN. Those weren't sought systematically beside the guest, so the guest's barrier may be too high, and its values don't compare with that vacancy's.", "r²SCAN": 2.57, "PBEsol": 2.46, "RPBE": 2.15}, {"member": "Σ5 (310)[001] symmetric tilt boundary", "note": "For Ni in place of Cu, with one Cu vacancy, at the boundary: its route along [001] passes a form with an atom on another element's site, and such routes weren't sought systematically. At the boundary a lone Cu vacancy's lowest route passes through antisites in r²SCAN. Those weren't sought systematically beside the guest, so the guest's barrier may be too high, and its values don't compare with that vacancy's.", "r²SCAN": 1.54, "PBEsol": 1.58, "RPBE": 1.3}, {"member": "(211) twin boundary", "note": "For Ni in place of Cu, with one Cu vacancy, at the boundary: its route along [01-1] passes a form with an atom on another element's site, and such routes weren't sought systematically. At the boundary a lone Cu vacancy's lowest route passes through antisites in r²SCAN. Those weren't sought systematically beside the guest, so the guest's barrier may be too high, and its values don't compare with that vacancy's.", "r²SCAN": 1.65, "PBEsol": 1.7, "RPBE": 1.42}], "agreement": {"margin": 0.05, "all methods": {"on_each_member's_sign": {"agree": 3, "disagree": 0}, "on_each_pair's_order": {"agree": 3, "disagree": 0}}, "PBEsol against r²SCAN": {"on_each_member's_sign": {"agree": 3, "disagree": 0}, "on_each_pair's_order": {"agree": 3, "disagree": 0}, "mean_difference": -0.00667, "mean_absolute_difference_as_percent_of_the_mean_size": 3.5, "mean_absolute_difference_in_changes_between_members_as_percent_of_their_mean_size": 15.5}, "RPBE against r²SCAN": {"on_each_member's_sign": {"agree": 3, "disagree": 0}, "on_each_pair's_order": {"agree": 3, "disagree": 0}, "mean_difference": -0.297, "mean_absolute_difference_as_percent_of_the_mean_size": 15.5, "mean_absolute_difference_in_changes_between_members_as_percent_of_their_mean_size": 18.4}}}, {"quantity": "segregation energy of the lowest state, in eV (negative where it's bound)", "methods_and_checks": ["r²SCAN forms and saddles in the DFT code, from a learned potential's search, with the other methods as single points on those structures, scaled to their own lattices. They're at 0 K, with one defect in a small periodic cell. Each migration barrier counts from the lowest state in its own cell, so a boundary that binds the mover can have a higher one than the crystal and still carry more. A migration barrier leaves out the cost of forming the defect. Antisites weren't sought beside a guest, while one of the host's own defects stands for any small group that was found with that atom less or more. Too few measurements could be compared to pass or fail our migration barriers in conducting compounds. The mean error of r²SCAN was 1.56 eV for 3 loosely measured activation energies of guests in films of TiN (205% of their size, with all of ours too high). Such measurements disagree widely, and a film may have open gaps between its grains. "], "members": [{"member": "(112)[1-10] symmetric tilt boundary", "note": "For Ni in place of Cu, with one Cu vacancy, at the boundary: its route along [1-10] passes a form with an atom on another element's site, and such routes weren't sought systematically. For Ni in place of Cu, with one Cu vacancy, in the perfect crystal: its route in any direction passes a form with an atom on another element's site, and such routes weren't sought systematically. At the boundary a lone Cu vacancy's lowest route passes through antisites in r²SCAN. Those weren't sought systematically beside the guest, so the guest's barrier may be too high, and its values don't compare with that vacancy's.", "r²SCAN": -1.0, "PBEsol": -1.02, "RPBE": -0.9}, {"member": "Σ5 (310)[001] symmetric tilt boundary", "note": "For Ni in place of Cu, with one Cu vacancy, at the boundary: its route along [001] passes a form with an atom on another element's site, and such routes weren't sought systematically. For Ni in place of Cu, with one Cu vacancy, in the perfect crystal: its route in any direction passes a form with an atom on another element's site, and such routes weren't sought systematically. At the boundary a lone Cu vacancy's lowest route passes through antisites in r²SCAN. Those weren't sought systematically beside the guest, so the guest's barrier may be too high, and its values don't compare with that vacancy's.", "r²SCAN": -0.31, "PBEsol": -0.32, "RPBE": -0.33}, {"member": "(211) twin boundary", "note": "For Ni in place of Cu, with one Cu vacancy, at the boundary: its route along [01-1] passes a form with an atom on another element's site, and such routes weren't sought systematically. For Ni in place of Cu, with one Cu vacancy, in the perfect crystal: its route in any direction passes a form with an atom on another element's site, and such routes weren't sought systematically. At the boundary a lone Cu vacancy's lowest route passes through antisites in r²SCAN. Those weren't sought systematically beside the guest, so the guest's barrier may be too high, and its values don't compare with that vacancy's.", "r²SCAN": -0.5, "PBEsol": -0.48, "RPBE": -0.45}], "agreement": {"margin": 0.05, "all methods": {"on_each_member's_sign": {"agree": 3, "disagree": 0}, "on_each_pair's_order": {"agree": 3, "disagree": 0}}, "PBEsol against r²SCAN": {"on_each_member's_sign": {"agree": 3, "disagree": 0}, "on_each_pair's_order": {"agree": 3, "disagree": 0}, "mean_difference": -0.00333, "mean_absolute_difference_as_percent_of_the_mean_size": 2.8, "mean_absolute_difference_in_changes_between_members_as_percent_of_their_mean_size": 5.8}, "RPBE against r²SCAN": {"on_each_member's_sign": {"agree": 3, "disagree": 0}, "on_each_pair's_order": {"agree": 3, "disagree": 0}, "mean_difference": 0.0433, "mean_absolute_difference_as_percent_of_the_mean_size": 9.4, "mean_absolute_difference_in_changes_between_members_as_percent_of_their_mean_size": 17.4}}}, {"quantity": "migration barrier in the easiest direction less the perfect crystal's, in eV", "methods_and_checks": ["r²SCAN forms and saddles in the DFT code, from a learned potential's search, with the other methods as single points on those structures, scaled to their own lattices. They're at 0 K, with one defect in a small periodic cell. Each migration barrier counts from the lowest state in its own cell, so a boundary that binds the mover can have a higher one than the crystal and still carry more. A migration barrier leaves out the cost of forming the defect. Antisites weren't sought beside a guest, while one of the host's own defects stands for any small group that was found with that atom less or more. Too few measurements could be compared to pass or fail our migration barriers in conducting compounds. The mean error of r²SCAN was 1.56 eV for 3 loosely measured activation energies of guests in films of TiN (205% of their size, with all of ours too high). Such measurements disagree widely, and a film may have open gaps between its grains."], "members": [{"member": "(112)[1-10] symmetric tilt boundary", "note": "For Ni in place of Cu, with one Cu vacancy, at the boundary: its route along [1-10] passes a form with an atom on another element's site, and such routes weren't sought systematically. For Ni in place of Cu, with one Cu vacancy, in the perfect crystal: its route in any direction passes a form with an atom on another element's site, and such routes weren't sought systematically. At the boundary a lone Cu vacancy's lowest route passes through antisites in r²SCAN. Those weren't sought systematically beside the guest, so the guest's barrier may be too high, and its values don't compare with that vacancy's.", "r²SCAN": 1.05, "PBEsol": 0.95, "RPBE": 0.88}, {"member": "Σ5 (310)[001] symmetric tilt boundary", "note": "For Ni in place of Cu, with one Cu vacancy, at the boundary: its route along [001] passes a form with an atom on another element's site, and such routes weren't sought systematically. For Ni in place of Cu, with one Cu vacancy, in the perfect crystal: its route in any direction passes a form with an atom on another element's site, and such routes weren't sought systematically. At the boundary a lone Cu vacancy's lowest route passes through antisites in r²SCAN. Those weren't sought systematically beside the guest, so the guest's barrier may be too high, and its values don't compare with that vacancy's.", "r²SCAN": 0.02, "PBEsol": 0.07, "RPBE": 0.02}, {"member": "(211) twin boundary", "note": "For Ni in place of Cu, with one Cu vacancy, at the boundary: its route along [01-1] passes a form with an atom on another element's site, and such routes weren't sought systematically. For Ni in place of Cu, with one Cu vacancy, in the perfect crystal: its route in any direction passes a form with an atom on another element's site, and such routes weren't sought systematically. At the boundary a lone Cu vacancy's lowest route passes through antisites in r²SCAN. Those weren't sought systematically beside the guest, so the guest's barrier may be too high, and its values don't compare with that vacancy's.", "r²SCAN": 0.13, "PBEsol": 0.19, "RPBE": 0.15}], "agreement": {"margin": 0.05, "all methods": {"on_each_member's_sign": {"agree": 2, "disagree": 0, "too_close_to_tell": 1}, "on_each_pair's_order": {"agree": 3, "disagree": 0}}, "PBEsol against r²SCAN": {"on_each_member's_sign": {"agree": 2, "disagree": 0, "too_close_to_tell": 1}, "on_each_pair's_order": {"agree": 3, "disagree": 0}, "mean_difference": 0.00333, "mean_absolute_difference_as_percent_of_the_mean_size": 17.5, "mean_absolute_difference_in_changes_between_members_as_percent_of_their_mean_size": 15.5}, "RPBE against r²SCAN": {"on_each_member's_sign": {"agree": 2, "disagree": 0, "too_close_to_tell": 1}, "on_each_pair's_order": {"agree": 3, "disagree": 0}, "mean_difference": -0.05, "mean_absolute_difference_as_percent_of_the_mean_size": 15.8, "mean_absolute_difference_in_changes_between_members_as_percent_of_their_mean_size": 18.4}}}, {"quantity": "activation energy of that mover's dilute flux in the easiest direction less the perfect crystal's, in eV (with the segregation energy counted)", "methods_and_checks": ["r²SCAN forms and saddles in the DFT code, from a learned potential's search, with the other methods as single points on those structures, scaled to their own lattices. They're at 0 K, with one defect in a small periodic cell. Each migration barrier counts from the lowest state in its own cell, so a boundary that binds the mover can have a higher one than the crystal and still carry more. A migration barrier leaves out the cost of forming the defect. Antisites weren't sought beside a guest, while one of the host's own defects stands for any small group that was found with that atom less or more. Too few measurements could be compared to pass or fail our migration barriers in conducting compounds. The mean error of r²SCAN was 1.56 eV for 3 loosely measured activation energies of guests in films of TiN (205% of their size, with all of ours too high). Such measurements disagree widely, and a film may have open gaps between its grains. "], "members": [{"member": "(112)[1-10] symmetric tilt boundary", "note": "For Ni in place of Cu, with one Cu vacancy, at the boundary: its route along [1-10] passes a form with an atom on another element's site, and such routes weren't sought systematically. For Ni in place of Cu, with one Cu vacancy, in the perfect crystal: its route in any direction passes a form with an atom on another element's site, and such routes weren't sought systematically. At the boundary a lone Cu vacancy's lowest route passes through antisites in r²SCAN. Those weren't sought systematically beside the guest, so the guest's barrier may be too high, and its values don't compare with that vacancy's.", "r²SCAN": 0.04, "PBEsol": -0.07, "RPBE": -0.02}, {"member": "Σ5 (310)[001] symmetric tilt boundary", "note": "For Ni in place of Cu, with one Cu vacancy, at the boundary: its route along [001] passes a form with an atom on another element's site, and such routes weren't sought systematically. For Ni in place of Cu, with one Cu vacancy, in the perfect crystal: its route in any direction passes a form with an atom on another element's site, and such routes weren't sought systematically. At the boundary a lone Cu vacancy's lowest route passes through antisites in r²SCAN. Those weren't sought systematically beside the guest, so the guest's barrier may be too high, and its values don't compare with that vacancy's.", "r²SCAN": -0.29, "PBEsol": -0.25, "RPBE": -0.3}, {"member": "(211) twin boundary", "note": "For Ni in place of Cu, with one Cu vacancy, at the boundary: its route along [01-1] passes a form with an atom on another element's site, and such routes weren't sought systematically. For Ni in place of Cu, with one Cu vacancy, in the perfect crystal: its route in any direction passes a form with an atom on another element's site, and such routes weren't sought systematically. At the boundary a lone Cu vacancy's lowest route passes through antisites in r²SCAN. Those weren't sought systematically beside the guest, so the guest's barrier may be too high, and its values don't compare with that vacancy's.", "r²SCAN": -0.37, "PBEsol": -0.29, "RPBE": -0.3}], "agreement": {"margin": 0.05, "all methods": {"on_each_member's_sign": {"agree": 2, "disagree": 0, "too_close_to_tell": 1}, "on_each_pair's_order": {"agree": 2, "disagree": 0, "too_close_to_tell": 1}}, "PBEsol against r²SCAN": {"on_each_member's_sign": {"agree": 2, "disagree": 0, "too_close_to_tell": 1}, "on_each_pair's_order": {"agree": 2, "disagree": 0, "too_close_to_tell": 1}, "mean_difference": 0.00333, "mean_absolute_difference_as_percent_of_the_mean_size": 32.9, "mean_absolute_difference_in_changes_between_members_as_percent_of_their_mean_size": 46.3}, "RPBE against r²SCAN": {"on_each_member's_sign": {"agree": 2, "disagree": 0, "too_close_to_tell": 1}, "on_each_pair's_order": {"agree": 2, "disagree": 0, "too_close_to_tell": 1}, "mean_difference": 0.0, "mean_absolute_difference_as_percent_of_the_mean_size": 20.0, "mean_absolute_difference_in_changes_between_members_as_percent_of_their_mean_size": 31.7}}}]}